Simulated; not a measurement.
{"formula": "Ti2V2Zn", "space_group": "I4/mmm", "property": "plasma frequency and Fermi velocity", "method": {"name": "r²SCAN", "program": "The DFT code and BoltzTraP2 26.3.1", "known_error": "In our tests on 28 metals, its plasma frequencies missed the measured ones by 13% in the median and were mostly too high, most of all in the magnets Fe and FeSn, at 1.7 and 2.6 times the measured."}, "notes": ["BoltzTraP2 interpolated the bands from 600 irreducible k-points. The sums over the Fermi surface are at 300 K, without spin–orbit coupling, averaged over magnetic domains. The plasma frequency is Drude's, unscreened. All electrons are taken to have one mean free path λ, which isn't calculated. Correlations that make electrons heavier are left out.", "These are the figures of the magnetic order that is given, and can change much with that order.", "The remaining notes are on the crystal's structure and ground state.", "r²SCAN can give a metal moments that are too large, or that the real one lacks, and can choose the wrong order."], "caution": "The crystal's structure or ground state is in some doubt; see the notes after the results.", "structure": {"cell": {"a": 3.115, "c": 15.575}, "sites": [["Ti", "4e", 0, 0, 0.3959], ["V", "4e", 0, 0, 0.2054], ["Zn", "2a", 0, 0, 0]], "relaxed_in": "r²SCAN", "starting_structure": "a guess, made by putting other elements into another crystal's structure, and relaxing or resizing it with learned potentials"}, "values": {"plasma_frequency_eV": 2.95, "rms_fermi_velocity_1e5_m_per_s": 2.2, "resistivity_times_mean_free_path_1e-16_ohm_m2": 13.2, "lowest_plasma_frequency_eV": 2.02, "highest_plasma_frequency_eV": 3.32, "resistivity_times_mean_free_path_along_best_axis_1e-16_ohm_m2": 10.3, "resistivity_times_mean_free_path_along_worst_axis_1e-16_ohm_m2": 29.7}, "ground_state": {"method": "r²SCAN", "program": "dft", "energy_above_hull_meV_per_atom": 13, "magnetic_order": "antiferromagnetic"}, "notes_on_the_results": {"notes": ["The plasma frequency is 3.32 eV in the ab plane and 2.02 along c, with a root mean square of 2.95. On their own k-mesh, these sums have 1.04 states per eV and atom at the Fermi level.", "The resistivity times λ is 10.3 × 10⁻¹⁶ Ω m² in the ab plane and 29.7 along c, with a harmonic mean of 13.2.", "The remaining notes are on the crystal's structure and ground state.", "In its magnetic order, a distortion strains the crystal by up to 1.2%, which is averaged out in the structure that is given."]}, "run_times": {"this_property": ["r²SCAN single point with band energies, 5 runs (10 atoms, 576 k-points, spin-polarised): from 17 s (bands at 102 k-points) to 31 s (bands at 600 k-points) on 16 vCPUs (AMD EPYC), summing to 2.0 min.", "BoltzTraP2, band interpolation and Boltzmann transport, 3 runs (10 atoms, 16 bands): from 7 s (600 irreducible k-points) to 8 s (240 irreducible k-points) on 4 vCPUs, summing to 23 s.", "Together these used 33 vCPU-minutes."]}}